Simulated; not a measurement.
{"formula": "NaSr3RhO6", "space_group": "R-3c", "property": "magnetic ground state among collinear orders", "method": {"name": "r²SCAN", "program": "dft", "known_error": "On oxides and halides that come out as metals without a U in our tests, it told rightly whether a magnet has a net moment or is an antiferromagnet in 25 of 44, and gave moments to 32 of 38 that have no magnetic order. Its competing phases and elements may have used any of our builds. Put on one zero, their energies agreed within 0.13 meV per atom in nine of ten, but about one magnetic run in fifty ended in another state."}, "notes": ["The moments are spins alone, and a site's is that within a sphere whose radius is about 0.4 of its atom's shortest bond. That holds only a third to three quarters of a 4d or 5d ion's spin.", "Without a U, r²SCAN can turn an insulating oxide or halide with moments into a metal.", "r²SCAN can give a metal moments that are too large, or that the real one lacks, and can choose the wrong order."], "caution": "Some of these results are doubtful; see the notes after them.", "values": {"magnetic_order": "ferromagnetic", "kind_of_order_is_decided_in_this_method": false, "net_moment_μB_per_formula_unit": 2.0, "magnetisation_T": 0.15, "site_moments_μB": {"Rh": 0.92, "O": [0.18, 0.1]}, "spin_polarisation_at_fermi_level_percent": -100, "whole_band_gap_of_the_insulating_spin_eV": 2.91, "list_of_orders": [{"order": "parallel spins", "energy_meV_per_magnetic_atom": 0}, {"order": "spins opposed in none of the Rh–Rh pairs at 5.75 Å, 2/3 at 5.86 Å and 2/3 at 6.74 Å", "energy_meV_per_magnetic_atom": 9.4}, {"order": "spins opposed in half of the Rh–Rh pairs at 5.75 Å, 1/6 at 5.86 Å and 1/3 at 6.74 Å", "energy_meV_per_magnetic_atom": 11.0}, {"order": "spins opposed in all of the Rh–Rh pairs at 5.75 Å, 1/3 at 5.86 Å and 2/3 at 6.74 Å", "energy_meV_per_magnetic_atom": 16.2}]}, "structure": {"cell": {"a": 9.604, "c": 11.505}, "sites": [["Na", "6a", 0, 0, 0.25], ["Sr", "18e", 0.36, 0, 0.25], ["Rh", "6b", 0, 0, 0], ["O", "36f", 0.0229, 0.1784, 0.4]], "relaxed_in": "r²SCAN", "starting_structure": "a guess, made by putting other elements into another crystal's structure, and relaxing or resizing it with learned potentials"}, "ground_state": {"method": "r²SCAN", "program": "dft", "energy_above_hull_meV_per_atom": 0}, "notes_on_the_results": {"notes": ["By their coarse meshes of k-points, the list's energies can be several meV off.", "The polarisation is averaged over about 0.1 eV, and is negative since it favours the minority spin.", "The magnetic order is undecided, since the lowest states are too close to rank with confidence. One of them has opposed spins and no net moment, and the values are for another.", "This is the lowest state found from ten collinear starts. The list's distances and energies, per Rh, are from rougher runs with fewer k-points, on the structure to which parallel spins first relaxed. With the two compared states relaxed and with the full k-points, the best other state (spins opposed in half of the pairs at 5.75 Å, 1/6 at 5.86 Å and 1/3 at 6.74 Å) lies 0.7 meV per Rh higher. The list leaves out further states, from +18.7 up.", "Parallel spins gain 11.3 meV per Rh on leaving the crystal's symmetry, under which the electrons share a degenerate level's orbitals equally. That comes from filling some of those orbitals rather than others, together with the distortion, and mostly from the filling if the atoms hardly move.", "A distortion to a lower symmetry strains the crystal by up to 0.8% and shifts atoms by up to 0.04 Å, which is averaged out in the structure that is given. Before that averaging, Rh has 6 O (2 at 1.94, 3 at 2.00 and 1 at 2.01 Å).", "It is a half-metal, with its gap in the majority spin.", "The ground state leaves out spin–orbit coupling, which is strong on Rh, and can change or remove the moments, and with them the order and any gap."]}}